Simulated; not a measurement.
{"series": "Adsorption of the fluorocarbons on β-Si₃N₄(0001) with 6.0 NH₂ and 6.0 NH per nm²", "what_changes": "the carbon frame", "about": "These values are gathered from the members' own records, and the series may have further members that aren't given here. A pair of members is compared in the methods that have both. The methods disagree on it if two put it in opposite orders, each by more than any stated margin, and it's otherwise too close to tell if one is within that margin. Signs are counted likewise. A percentage is null where the mean size is within the margin. Agreement between methods doesn't show that they're right.", "quantities": [{"quantity": "adsorption energy, in eV", "methods_and_checks": ["Plane-wave PAW DFT, with one adsorbate in a periodic slab's cell. A learned potential proposed the poses, r²SCAN+rVV10 relaxed the best, and the other functionals took its lowest structure, which they relaxed again on metals and left as it was elsewhere, so another form may be lower in them. Each value is for the lowest structure found in which the adsorbate stays whole, counted from the clean slab and the free adsorbate, and is negative for binding. A member that reacted in every start, or in effect in its lowest structure, is missing. Reactions weren't searched for and no barrier was calculated, so a member with no remark on a lower product may be only metastable too. Members can also differ in their cell, as each one's coverage shows, and unlike surfaces in their slab's thickness and in how fully they're ended."], "members": [{"member": "CF4", "note": "0.7 per nm²; no bond to the surface; its class is unchecked against measurements", "r²SCAN+rVV10": -0.22, "rev-vdW-DF2": -0.14, "RPBE-D3": -0.12, "HSE06-D3": -0.14, "ωB97M-V": -0.2}, {"member": "C4F6", "note": "0.7 per nm²; no bond to the surface; its class is unchecked against measurements", "r²SCAN+rVV10": -0.44, "rev-vdW-DF2": -0.33, "RPBE-D3": -0.33, "HSE06-D3": -0.36, "ωB97M-V": -0.43}, {"member": "C4F8", "note": "0.7 per nm²; no bond to the surface; its class is unchecked against measurements", "r²SCAN+rVV10": -0.39, "rev-vdW-DF2": -0.18, "RPBE-D3": -0.12, "HSE06-D3": -0.19, "ωB97M-V": -0.4}], "agreement": {"margin": 0.05, "all methods": {"on_each_member's_sign": {"agree": 3, "disagree": 0}, "on_each_pair's_order": {"agree": 1, "disagree": 0, "too_close_to_tell": 2}}, "rev-vdW-DF2 against r²SCAN+rVV10": {"on_each_member's_sign": {"agree": 3, "disagree": 0}, "on_each_pair's_order": {"agree": 1, "disagree": 0, "too_close_to_tell": 2}, "mean_difference": 0.133, "mean_absolute_difference_as_percent_of_the_mean_size": 38.1, "mean_absolute_difference_in_changes_between_members_as_percent_of_their_mean_size": 59.1}, "RPBE-D3 against r²SCAN+rVV10": {"on_each_member's_sign": {"agree": 3, "disagree": 0}, "on_each_pair's_order": {"agree": 1, "disagree": 0, "too_close_to_tell": 2}, "mean_difference": 0.16, "mean_absolute_difference_as_percent_of_the_mean_size": 45.7, "mean_absolute_difference_in_changes_between_members_as_percent_of_their_mean_size": 77.3}, "HSE06-D3 against r²SCAN+rVV10": {"on_each_member's_sign": {"agree": 3, "disagree": 0}, "on_each_pair's_order": {"agree": 1, "disagree": 0, "too_close_to_tell": 2}, "mean_difference": 0.12, "mean_absolute_difference_as_percent_of_the_mean_size": 34.3, "mean_absolute_difference_in_changes_between_members_as_percent_of_their_mean_size": 54.5}, "ωB97M-V against r²SCAN+rVV10": {"on_each_member's_sign": {"agree": 3, "disagree": 0}, "on_each_pair's_order": {"agree": 2, "disagree": 0, "too_close_to_tell": 1}, "mean_difference": 0.00667, "mean_absolute_difference_as_percent_of_the_mean_size": 3.8, "mean_absolute_difference_in_changes_between_members_as_percent_of_their_mean_size": 13.6}}}]}